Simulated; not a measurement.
{"series": "Local modes of Se_S–H_i in bulk 2H-MoS₂, by charge", "what_changes": "the charge", "about": "These values are gathered from the members' own records, and the series may have further members that aren't given here. A pair of members is compared in the methods that have both. The methods disagree on it if two put it in opposite orders, each by more than any stated margin, and it's otherwise too close to tell if one is within that margin. Signs are counted likewise. A percentage is null where the mean size is within the margin. Agreement between methods doesn't show that they're right.", "quantities": [{"quantity": "the harmonic wavenumber of the highest local vibrational mode of the defect's light atoms and their neighbours, in cm⁻¹", "methods_and_checks": ["Plane-wave PAW DFT in VASP, by finite displacements, in cells of 64 to 224 sites. Each method relaxes the defect itself, on one fixed lattice. A mode counts as local only outside the host's phonon bands, so a defect with none may still vibrate faster than one whose mode lies in a gap between them. Another method's value is for the mode that is highest in r²SCAN, though it may not be that method's own highest. It's r²SCAN's value times their ratio, which may be from a smaller cell or fewer k-points. A small v is a vacancy. For modes of H, r²SCAN passed a check against 43 measured lines, mostly stretches, in Si, Ge, III–V and II–VI compounds and oxides. Taking the anharmonic fundamental where one is given, it was 3.3% off on average and 12% at worst, and its changes between defects in one host were 15% off, with the right sign in all 61 that were over 3%. Ten of those stretches have only a harmonic value, which was 5% too high on average. With the same anharmonic shifts, HSE06 was about 4% off (mostly too high), PBEsol 6% (mostly too low) and RPBE 3%."], "members": [{"member": "-1", "note": "In r²SCAN it lies 273% above the host's phonon bands. The light atom with the largest share is H (98%), which is nearest to S at 1.44 Å.", "r²SCAN": 1777.0, "HSE06": 1949.0, "PBEsol": 1412.0, "RPBE": 1599.0}, {"member": "0", "note": "In r²SCAN it lies 337% above the host's phonon bands. The light atom with the largest share is H (98%), which is nearest to S at 1.40 Å.", "r²SCAN": 2079.0, "HSE06": 2235.0, "PBEsol": 1756.0, "RPBE": 1937.0}, {"member": "+1", "note": "In r²SCAN it lies 417% above the host's phonon bands. The light atom with the largest share is H (97%), which is nearest to S at 1.36 Å.", "r²SCAN": 2459.0, "HSE06": 2500.0, "PBEsol": 2279.0, "RPBE": 2385.0}], "agreement": {"margin": 10.0, "all methods": {"on_each_member's_sign": {"agree": 3, "disagree": 0}, "on_each_pair's_order": {"agree": 3, "disagree": 0}}, "HSE06 against r²SCAN": {"on_each_member's_sign": {"agree": 3, "disagree": 0}, "on_each_pair's_order": {"agree": 3, "disagree": 0}, "mean_difference": 123.0, "mean_absolute_difference_as_percent_of_the_mean_size": 5.8, "mean_absolute_difference_in_changes_between_members_as_percent_of_their_mean_size": 19.2}, "PBEsol against r²SCAN": {"on_each_member's_sign": {"agree": 3, "disagree": 0}, "on_each_pair's_order": {"agree": 3, "disagree": 0}, "mean_difference": -289.0, "mean_absolute_difference_as_percent_of_the_mean_size": 13.7, "mean_absolute_difference_in_changes_between_members_as_percent_of_their_mean_size": 27.1}, "RPBE against r²SCAN": {"on_each_member's_sign": {"agree": 3, "disagree": 0}, "on_each_pair's_order": {"agree": 3, "disagree": 0}, "mean_difference": -131.0, "mean_absolute_difference_as_percent_of_the_mean_size": 6.2, "mean_absolute_difference_in_changes_between_members_as_percent_of_their_mean_size": 15.2}}}]}